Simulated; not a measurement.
{"formula": "La2RuRh3", "space_group": "P6_3/mmc", "property": "orbital make-up of the electronic states", "method": {"name": "r²SCAN, with Löwdin's projections of the states", "program": "our DFT code", "known_error": "In our tests on 61 crystals, our DFT code and VASP agreed within 0.05 eV on a centre and 1 point on a share nine times in ten, but another choice of orbitals often changes a share by 10 to 60% of itself, and typically moves a centre by 0.1 eV, or by 0.3 for an early metal's d and 0.7 for a metal's p."}, "notes": ["Our DFT code projects the states on free atoms' orbitals, made orthogonal by Löwdin's method, and our own script averages over energy, so counts and shares are approximate.", "A shell's centre is the mean energy of the middle 80% of its filled states, over all its element's atoms, and its marks are the means around their 10% and 90% points. Its count includes its share of the bonds, so a formally empty shell has one too.", "Energies are from the Fermi level, and states are counted down to −12 eV, or −17 for La 5d. A shell may have gaps between its marks, so its centre is a mean and needn't be a level. Weight in a distant band can pull a mark far out, and the centre too.", "Densities of states are of both spins, and are converged to about 5%, except beside narrow peaks and in dips. Those at the Fermi level are averaged over about 0.1 eV, so beside a steep edge they take in its tail.", "The rest of the states lies in shells that aren't named, such as most elements' outer s, or in no orbital, as between the atoms. Most metals' empty p shells aren't projected on, so their neighbours' counts and shares take in part of that weight.", "The d shell of La is wide enough to take in part of the neighbours' states, so its weight in the filled states and at the Fermi level can be too high.", "The f shell of La is empty in the free atom, so its count is mixed in from other states, and its weight in the filled states and at the Fermi level depends much on the projection."], "values": {"filled_shells": {"La 5d": {"electrons_per_atom": 2.2, "centre_eV": -2.51, "lower_mark_eV": -4.4, "upper_mark_eV": -0.6}, "La 4f": {"electrons_per_atom": 0.2, "centre_eV": -1.7, "lower_mark_eV": -3.6, "upper_mark_eV": -0.3}, "Ru 4d": {"electrons_per_atom": 7.2, "centre_eV": -2.09, "lower_mark_eV": -4.0, "upper_mark_eV": -0.4}, "Rh 4d": {"electrons_per_atom": 8.2, "centre_eV": -2.43, "lower_mark_eV": -4.1, "upper_mark_eV": -0.7}}, "states_at_the_fermi_level_per_eV_per_atom": 0.48, "mean_states_per_eV_per_atom_in_ranges_from_the_fermi_level": {"−1.5 to 0 eV": 1.36, "−0.3 to 0 eV": 0.79, "0 to 0.3 eV": 0.43, "0 to 1.5 eV": 0.71}, "shares_at_the_fermi_level_percent": {"Rh 4d": 39, "Ru 4d": 29, "La 5d": 17, "La 4f": 3, "the rest": 12}, "states_at_the_fermi_level_per_eV_per_atom_of_its_element": {"La 5d": 0.25, "La 4f": 0.045, "Ru 4d": 0.85, "Rh 4d": 0.37}}, "structure": {"cell": {"a": 5.434, "c": 8.787}, "sites": [["La", "4f", "1/3", "2/3", 0.0684], ["Ru", "2a", 0, 0, 0], ["Rh", "6h", 0.8348, 0.6696, 0.25]], "relaxed_in": "r²SCAN", "starting_structure": "a guess, made by putting other elements into a known structure and scaling its cell"}, "ground_state": {"method": "r²SCAN", "program": "our DFT code", "energy_above_hull_meV_per_atom": 86, "magnetic_order": "none"}, "notes_on_the_results": {"notes": ["Within 1.5 eV of the Fermi level the density of states, per eV and atom and averaged over about 0.1 eV, is highest (1.95) at −1.10 eV. Within 1.5 eV of the Fermi level it is lowest (0.40) at +0.15 eV."]}, "run_times": {"this_property": ["Our DFT code, r²SCAN single point with density of states (12 atoms, 256 k-points, 1,568-point k-mesh for the density of states): 23 s on 16 vCPUs (Intel Xeon)."]}}